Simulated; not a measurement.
{"material": "P6₃/mmc AuSn(0001) on R-3 BiI₃(0001)", "family": "metals on semiconductors and insulators", "design": {"substrate": "BiI3", "film": "AuSn", "fit": 1}, "method": "One abrupt interface between two stoichiometric slabs in vacuum, at 0 K, with the film strained to the substrate. Indices are on the axes of each space group's standard setting. Each crystal was relaxed beforehand in r²SCAN+rVV10 in VASP. The learned potential PET-MAD ranked its faces and endings, and with D3 chose the arrangement, and but for magnetic metals and some other magnets set the film's thinning and inner displacements and each slab's far face, which DFT holds as they are. r²SCAN+rVV10 in our DFT code (PAW, 480 eV, dipole correction) relaxed up to 6 Å on each side of the interface, and the same atoms of each slab alone, for up to three pairs of endings. The values are those of the pair with the highest work of separation less the cost of its two cuts, which is the potential's less what the bare slabs gain in DFT. That pair's bare film is then compared, by its shape, with a table, made once beforehand, of the substrates that this library's calculations relaxed for the same cut of its face. Here the most like of them lies clearly above the lowest in a cell that tiles this one, of those with no more paired anions. So the film is also started from that lowest slab, strained to fit, and relaxed and run in the same way as the search's. It ends 0.57 J/m² lower, so the work of separation, the film's bare levels and the dipole are that film's. Band edges are those of the unstrained bulk crystals in HSE06, plus any spin–orbit shift, lined up by the atoms' potentials in each slab's middle, and followed to the interface along any field there. The spin–orbit shifts of BiI₃ are HSE06's own, on that build. They're how far the whole zone's edges move, against the mean potential, when the coupling is turned on.", "check_against_measurements": {"summary": "The barriers were compared with published measurements on 249 pairs, whatever face was measured and with a pair's two barriers related by its measured gap, and were 0.45 eV off for electrons and 0.53 for holes (root mean square), with the largest misses on wide gaps. Their differences between two substrates under one metal beat predicting none, though for electrons only narrowly without the gaps of over 5 eV, but those between two metals on one substrate didn't: they were 0.44 eV off against 0.38, though 70% of those measured at 0.2 eV or more had the right sign. The works were compared with those of 62 pairs, mostly from liquid drops on ceramics or glass and then raised by 28% (the median by which the solid metals' calculated surface energies exceed their liquids' measured surface tensions), and were 0.76 J/m² too high on average, most of all on nitrides, SiC and diamond, and their differences were worse than predicting none (1.04 against 0.54 J/m²). The dipole is unchecked. Where two metals' barriers were calculated to differ by 0.65 eV or more, the measured difference was typically a third of that, so a ranking of metals is the calculation's, and may not hold in real contacts. The 25 electron barriers that were calculated at 0.6 eV or less, with 1.5 eV or more for holes, were 0.5 eV too low on average. About a fifth of the library was added after this comparison: most of its magnets, ordered alloys and semimetals, every crystal of over 24 atoms, and those with Pr, Nd or a noble gas. Eleven electron barriers with those metals, seven of them Cr's, were then 0.77 eV off, or 0.43 without Cr on BN, which was 2.2 eV too low. Three more were stopped unfinished.", "properties": {"electron barrier": {"bar": "missed, with an error in a change of substrate of 0.63 eV, against a bar of 0.40 and 1.31 for predicting no change", "least_change_taken_as_resolved": "0.65 eV"}, "hole barrier": {"bar": "missed, with an error in a change of substrate of 0.80 eV, against a bar of 0.40 and 1.71 for predicting no change", "least_change_taken_as_resolved": "0.8 eV"}}, "failed": {"a barrier's change between two metals on one substrate": "an error of 0.44 eV, against a bar of 0.40 and 0.38 for predicting no change", "work of separation": "an error in a change of 1.04 J/m², against a bar of 0.45 and 0.54 for predicting no change"}}, "known_limit": "Against measurements of liquid metals on crystals with a gap, this method's works of separation did worse than predicting no change. They are those of ideal, clean faces, and can be many times the measured ones, above all on diamond, SiC and nitrides. Our DFT code often warns that a k-mesh, which is shifted off Γ, lacks the crystal's symmetry. For 107 bulk crystals with that warning, the HSE06 gaps were within 0.1 eV of VASP's. Its effect on the slabs is untested.", "warnings": ["Nothing tests how far the two crystals would react in time, or whether this interface could be grown. Other faces, endings or oxygen contents can give very different values."], "caution": "Some of these results are doubtful; see the notes after them.", "substrate": {"formula": "BiI3", "space_group": "R-3", "lattice_lengths_A": [7.559, 7.559, 20.903], "face": "(0001)", "cells_in_the_ending": 1, "outer_planes_before_relaxing": "I₃, Bi₂ at 1.8 Å", "on_the_relaxed_bare_face": "each element's outermost atom lies at a depth of 0.0 Å for I and 1.8 Å for Bi", "hse06_gap_eV": 1.8, "r2scan_rvv10_gap_without_spin_orbit_coupling_eV": 2.73, "spin_orbit_coupling_included": true, "bare_ionisation_energy_eV": 6.65, "bare_electron_affinity_eV": 4.85}, "film": {"formula": "AuSn", "space_group": "P6_3/mmc", "lattice_lengths_A": [4.334, 4.334, 5.586], "face": "(0001)", "cells_in_the_ending": 1, "outer_planes_before_relaxing": "Au, Sn at 1.4 Å, Au at 2.8 Å", "on_the_relaxed_bare_face": "each element's outermost atom lies at a depth of 0.0 Å for Au and 0.3 Å for Sn", "note": "The lattice lengths are the unstrained crystal's, and the bare levels the strained film's.", "bare_work_function_eV": null}, "fit": "3 cells of AuSn(0001) on 1 of BiI₃(0001), with [1-100] along [1-210], in 49.5 Å² and 54 atoms; the film is strained by +0.7% and +0.7% in the plane and −0.2% along its normal", "values": {"electron_barrier_eV": null, "hole_barrier_eV": null, "work_of_separation_J_per_m2": null, "shortest_distance_across_A": null, "interface_dipole_eV": null}, "standard_errors": {"electron_barrier_eV": null, "hole_barrier_eV": null, "interface_dipole_eV": null}, "definitions": {"electron_barrier_eV": "The substrate's conduction edge less the Fermi level.", "hole_barrier_eV": "The Fermi level less the substrate's valence edge.", "work_of_separation_J_per_m2": "The energy to part the interface into two relaxed slabs, with the film still strained.", "shortest_distance_across_A": "The shortest distance between an atom of the substrate and one of the film.", "interface_dipole_eV": "How far joining raises the film's levels against the substrate's, from where a common vacuum level puts them.", "standard_errors": "Rough allowances for tied endings, a field in a slab, charge in r²SCAN's bands or a semimetal's gap on the k-mesh. They aren't statistical, and leave out the method's own error."}, "search": ["BiI₃ ends, before relaxing and in one cell of its face, in I₃, Bi₂ at 1.8 Å", "AuSn ends, before relaxing and in one cell of its face, in Au, Sn at 1.4 Å, Au at 2.8 Å"], "other_endings": null, "bonding": null, "structure": {"cell_A": [[7.559, 0.0, 0.0], [-3.779, 6.546, 0.0], [0.0, 0.0, 46.08]], "symbols": "I I I Bi Bi I I I I I I Bi Bi I I I I I I Bi Bi I I I Sn Au Sn Au Sn Au Sn Au Sn Au Sn Au Sn Au Sn Au Sn Au Sn Au Sn Au Sn Au Sn Au Sn Au Sn Au", "substrate_atoms": 24, "positions_from_the_learned_potential_A": [[1.26, 6.53, 6.88], [1.25, 2.19, 6.88], [-2.51, 4.37, 6.88], [-3.78, 6.55, 8.68], [0.0, 4.37, 8.68], [2.52, 4.38, 10.48], [-1.24, 2.17, 10.48], [-1.28, 6.53, 10.48], [5.03, 4.34, 13.76], [5.02, 0.02, 13.76], [1.28, 2.19, 13.76], [0.0, 4.36, 15.55], [3.78, 2.18, 15.57], [-1.25, 2.2, 17.37], [-1.24, 6.53, 17.37], [2.5, 4.36, 17.37], [1.26, 2.19, 20.59], [-2.49, 4.38, 20.59], [1.28, 6.54, 20.59], [3.8, 2.19, 22.31], [0.02, 0.01, 22.32], [-1.18, 6.48, 24.19], [2.43, 4.36, 24.18], [-1.2, 2.28, 24.19], [1.27, 2.16, 39.2], [2.53, 4.34, 38.05], [0.01, 4.34, 36.6], [2.53, 4.34, 35.18], [1.27, 2.16, 33.78], [2.53, 4.34, 32.39], [0.01, 4.34, 30.95], [2.53, 4.35, 29.62], [1.25, 2.16, 28.18], [2.53, 4.32, 26.91], [5.05, 4.34, 39.2], [-1.25, 6.52, 38.05], [3.79, 6.52, 36.6], [-1.25, 6.52, 35.18], [5.05, 4.34, 33.78], [-1.25, 6.52, 32.39], [3.79, 6.52, 30.96], [-1.25, 6.53, 29.62], [5.05, 4.33, 28.18], [-1.28, 6.52, 26.91], [1.27, 6.52, 39.2], [6.31, 2.16, 38.05], [3.79, 2.16, 36.6], [6.31, 2.16, 35.18], [1.27, 6.52, 33.78], [6.31, 2.16, 32.39], [3.79, 2.16, 30.96], [6.3, 2.16, 29.62], [1.25, 6.5, 28.17], [6.28, 2.12, 26.91]], "relaxed_positions_A": [[1.26, 6.53, 6.88], [1.25, 2.19, 6.88], [-2.51, 4.37, 6.88], [-3.78, 6.55, 8.68], [0.0, 4.37, 8.68], [2.52, 4.38, 10.48], [-1.24, 2.17, 10.48], [-1.28, 6.53, 10.48], [5.03, 4.34, 13.76], [5.02, 0.02, 13.76], [1.28, 2.19, 13.76], [0.0, 4.36, 15.55], [3.78, 2.18, 15.57], [-1.25, 2.2, 17.37], [-1.24, 6.53, 17.37], [2.5, 4.36, 17.37], [1.25, 2.23, 20.59], [-2.47, 4.4, 20.59], [1.27, 6.53, 20.59], [3.79, 2.19, 22.34], [0.02, 0.01, 22.35], [-1.21, 6.53, 24.23], [2.5, 4.37, 24.23], [-1.23, 2.24, 24.23], [1.27, 2.17, 39.28], [2.53, 4.36, 38.13], [0.01, 4.36, 36.68], [2.53, 4.35, 35.26], [1.27, 2.17, 33.86], [2.53, 4.35, 32.47], [0.01, 4.35, 31.0], [2.53, 4.36, 29.7], [1.25, 2.12, 28.23], [2.46, 4.29, 26.99], [5.05, 4.36, 39.28], [-1.25, 6.54, 38.13], [3.79, 6.54, 36.68], [-1.25, 6.53, 35.26], [5.05, 4.35, 33.86], [-1.25, 6.54, 32.47], [3.79, 6.53, 30.99], [-1.24, 6.53, 29.7], [5.02, 4.31, 28.24], [-1.27, 6.44, 26.99], [1.27, 6.54, 39.28], [6.31, 2.17, 38.13], [3.79, 2.17, 36.68], [6.31, 2.17, 35.26], [1.27, 6.54, 33.86], [6.31, 2.17, 32.47], [3.79, 2.17, 30.99], [6.31, 2.18, 29.7], [1.25, 6.49, 28.24], [6.29, 2.13, 26.99]], "largest_force_eV_per_A": 0.029}, "notes_on_the_results": {"warnings": ["Alone, the slab of AuSn has rearranged, moving an atom of Au by 3.1 Å. Its bare levels are that slab's, and the work is measured against it.", "The joined cell is the search's own, and wasn't started again from the lower bare film, so it may not be the lowest. A lower one would have a higher work, and could have another line-up and dipole.", "The comparison with measurements had each search's own bare slabs and joined cell, so it doesn't test a work that is found this way.", "The comparison with measurements had no search of the whole zone, and took every spin–orbit shift from r²SCAN, so it doesn't test how the edges of BiI₃ are found here."], "why_null": "Values of bare_work_function_eV, work_of_separation_J_per_m2, interface_dipole_eV, electron_barrier_eV, hole_barrier_eV, other_endings, shortest_distance_across_A and bonding that aren't known to be sound are left out."}, "run_times": ["structure search with the learned potential PET-MAD and D3 (54 atoms): 109 s on 16 vCPUs (AMD EPYC).", "r²SCAN+rVV10 potentials and edges of a bulk crystal in our DFT code (8 atoms): 7 s on 16 vCPUs (AMD EPYC).", "HSE06 band edges of a bulk crystal in our DFT code (8 atoms): 22 s on 16 vCPUs (AMD EPYC).", "r²SCAN+rVV10 relaxation of a slab in our DFT code, 5 runs (24 to 54 atoms): 60 to 490 s each on 16 vCPUs (Intel Xeon).", "r²SCAN+rVV10 single point of a slab in our DFT code, 5 runs (24 to 54 atoms): 55 to 306 s each on 16 vCPUs (Intel Xeon).", "r²SCAN+rVV10 relaxation of the film that starts from the table's slab in our DFT code (30 atoms): 107 s on 16 vCPUs (Intel Xeon).", "r²SCAN+rVV10 single point of the film that starts from the table's slab in our DFT code (30 atoms): 65 s on 16 vCPUs (Intel Xeon).", "HSE06 band edges of BiI₃, at listed points and over the zone, in our DFT code (8 atoms): 42 s on 16 vCPUs (AMD EPYC).", "HSE06 band edges of BiI₃ over the zone, without and with spin–orbit coupling, each started from r²SCAN, in our DFT code (8 atoms): 558 s on 16 vCPUs (Intel Xeon)."]}